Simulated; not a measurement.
{"formula": "AgTe2F9", "space_group": "P-1", "property": "orbital make-up of the electronic states", "method": {"name": "r²SCAN, with Löwdin's projections of the states", "program": "our DFT code", "known_error": "In our tests on 61 crystals, our DFT code and VASP agreed within 0.05 eV on a centre and 1 point on a share nine times in ten, but another choice of orbitals often changes a share by 10 to 60% of itself, and typically moves a centre by 0.1 eV, or by 0.3 for an early metal's d and 0.7 for a metal's p."}, "notes": ["Our DFT code projects the states on free atoms' orbitals, made orthogonal by Löwdin's method, and our own script averages over energy, so counts and shares are approximate.", "A shell's centre is the mean energy of the middle 80% of its filled states, over all its element's atoms, and its marks are the means around their 10% and 90% points. Its count includes its share of the bonds, so a formally empty shell has one too.", "What a shell has below the lowest energy that is counted, as in the 2s bands of N, O and F, is left out, so its count can be short.", "Energies are from the valence-band top, and states are counted down to −12 eV, or −17 for Te 5s. A shell may have gaps between its marks, so its centre is a mean and needn't be a level. Weight in a distant band can pull a mark far out, and the centre too.", "The shares of the highest filled and the lowest empty state are means over any states that are degenerate with them. Those within 0.3 eV can differ, since a flatter band nearby can outweigh that state.", "The rest of the states lies in shells that aren't named, such as most elements' outer s, or in no orbital, as between the atoms. Most metals' empty p shells aren't projected on, so their neighbours' counts and shares take in part of that weight.", "These states are calculated without spin–orbit coupling, which would split Te 5p.", "The remaining notes are on the crystal's structure and ground state.", "r²SCAN puts Cu's and Ag's filled d levels too high, so such a compound's gap is typically 1 to 2 eV too narrow, and can close.", "With spin–orbit coupling a gap in r²SCAN is usually too narrow, so it needn't be nearer the real one than the gap without."], "structure": {"cell": {"a": 4.638, "b": 9.09, "c": 9.272, "alpha": 110.75, "beta": 95.39, "gamma": 97.08}, "sites": [["Ag", "2i", 0.1264, 0.2481, 0.0476], ["Te", "2i", 0.1461, 0.424, 0.6968], ["Te", "2i", 0.3837, 0.9634, 0.6948], ["F", "2i", 0.0491, 0.4078, 0.3356], ["F", "2i", 0.1405, 0.5647, 0.1701], ["F", "2i", 0.1617, 0.9642, 0.8689], ["F", "2i", 0.2013, 0.7304, 0.4512], ["F", "2i", 0.2235, 0.2529, 0.7801], ["F", "2i", 0.2763, 0.0513, 0.4203], ["F", "2i", 0.3401, 0.8876, 0.1414], ["F", "2i", 0.3603, 0.5907, 0.8884], ["F", "2i", 0.478, 0.2049, 0.2636]], "relaxed_in": "r²SCAN", "starting_structure": "a guess, made by putting other elements into another crystal's structure, and relaxing or resizing it with learned potentials"}, "values": {"filled_shells": {"Ag 4d": {"electrons_per_atom": 10.0, "centre_eV": -0.25, "lower_mark_eV": -1.2, "upper_mark_eV": 0.0}, "Te 5s": {"electrons_per_atom": 1.6, "centre_eV": -8.39, "lower_mark_eV": -11.2, "upper_mark_eV": -1.4}, "Te 5p": {"electrons_per_atom": 1.5, "centre_eV": -5.41, "lower_mark_eV": -6.8, "upper_mark_eV": -1.4}, "F 2p": {"electrons_per_atom": 5.6, "centre_eV": -3.98, "lower_mark_eV": -6.4, "upper_mark_eV": -2.4}}, "shares_within_0.3_eV_of_the_valence_band_top_percent": {"Ag 4d": 90, "F 2p": 8, "Te 5p": 1, "the rest": 1}, "shares_within_0.3_eV_of_the_conduction_band_bottom_percent": {"Te 5p": 67, "F 2p": 19, "the rest": 14}, "shares_of_the_highest_filled_state_percent": {"Ag 4d": 88, "F 2p": 11}, "shares_of_the_lowest_empty_state_percent": {"Te 5p": 67, "F 2p": 18, "the rest": 13}}, "ground_state": {"method": "r²SCAN", "program": "our DFT code", "energy_above_hull_meV_per_atom": 0, "magnetic_order": "none"}, "run_times": {"this_property": ["Our DFT code, r²SCAN single point with density of states (24 atoms, 54 k-points, 588-point k-mesh for the density of states): 74 s on 16 vCPUs (AMD EPYC)."]}}